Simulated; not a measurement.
{"series": "A film of wurtzite AlN (0001), 8 cation planes thick, at the polar bulk's lattice, between two like electrodes, polarised upwards, with one N vacancy in the layer of cation plane 3", "what_changes": "both electrodes", "about": "These values are gathered from the members' own records, and the series may have further members that aren't given here. A pair of members is compared in the methods that have both. The methods disagree on it if two put it in opposite orders, each by more than any stated margin, and it's otherwise too close to tell if one is within that margin. Signs are counted likewise. A percentage is null where the mean size is within the margin. Agreement between methods doesn't show that they're right.", "quantities": [{"quantity": "the energy to make the defect, in eV, against half of N₂", "methods_and_checks": ["Each is a shorted, periodic stack at 0 K, relaxed in r²SCAN+rVV10 in VASP from one domain, with interfaces that the learned potential PET-MAD proposed. The other methods are single points on that structure. The electrodes are strained onto the film, by amounts and in cells that can differ between members. An alloy is one ordered arrangement. A stack with an electrode of pure Fe, Co or Ni has collinear spin, and any other has no spin, even if it's magnetic. A defect can trade electrons with the electrodes, and a charged one is then a sheet of charge, which can cost more than a dilute one would. These energies have no measured values to be checked against. Faces of nearly the same energy can have very different barriers, and the search can miss a lower one. Between HfO₂, Hf₀.₅Zr₀.₅O₂ and ZrO₂ on one electrode, beyond the usual shift between those films, 30% of the barriers differed by over 0.25 eV (14% of their mean), and the worst by 2.5 eV, which can reverse the change on switching. So such a difference may come from the face that was found, and not from the film or electrode."], "members": [{"member": "Al(111)", "note": "There is one in 58 Å², and the emptied site is 4.4 Å above the bottom cation plane. Its cell has 58 Å², with an electrode strained by up to 3%. It has doubts on a distorted electrode.", "r²SCAN+rVV10": 5.8, "PBEsol": 5.13, "LDA": 5.63, "RPBE": 4.6}, {"member": "W(110)", "note": "There is one in 42 Å², and the emptied site is 4.4 Å above the bottom cation plane. Its cell has 42 Å², with an electrode strained by up to 2%.", "r²SCAN+rVV10": 5.91, "PBEsol": 5.33, "LDA": 5.81, "RPBE": 4.74}], "agreement": {"margin": 0.05, "all methods": {"on_each_member's_sign": {"agree": 2, "disagree": 0}, "on_each_pair's_order": {"agree": 1, "disagree": 0}}, "PBEsol against r²SCAN+rVV10": {"on_each_member's_sign": {"agree": 2, "disagree": 0}, "on_each_pair's_order": {"agree": 1, "disagree": 0}, "mean_difference": -0.625, "mean_absolute_difference_as_percent_of_the_mean_size": 10.7, "mean_absolute_difference_in_changes_between_members_as_percent_of_their_mean_size": 81.8}, "LDA against r²SCAN+rVV10": {"on_each_member's_sign": {"agree": 2, "disagree": 0}, "on_each_pair's_order": {"agree": 1, "disagree": 0}, "mean_difference": -0.135, "mean_absolute_difference_as_percent_of_the_mean_size": 2.3, "mean_absolute_difference_in_changes_between_members_as_percent_of_their_mean_size": 63.6}, "RPBE against r²SCAN+rVV10": {"on_each_member's_sign": {"agree": 2, "disagree": 0}, "on_each_pair's_order": {"agree": 1, "disagree": 0}, "mean_difference": -1.19, "mean_absolute_difference_as_percent_of_the_mean_size": 20.2, "mean_absolute_difference_in_changes_between_members_as_percent_of_their_mean_size": 27.3}}}]}